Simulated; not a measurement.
{"material": "I4/mcm Pt₃Ge(112) on F-43m SiGe(110)", "family": "metals on semiconductors and insulators", "design": {"substrate": "SiGe", "film": "Pt3Ge", "fit": 1}, "method": "One abrupt interface between two stoichiometric slabs in vacuum, at 0 K, with the film strained to the substrate. Indices are on the axes of each space group's standard setting. Each crystal was relaxed beforehand in r²SCAN+rVV10 in VASP. The learned potential PET-MAD ranked its faces and endings, and with D3 chose the arrangement, and but for magnetic metals and some other magnets set the film's thinning and inner displacements and each slab's far face, which DFT holds as they are. r²SCAN+rVV10 in our DFT code (PAW, 480 eV, dipole correction) relaxed up to 6 Å on each side of the interface, and the same atoms of each slab alone, for up to three pairs of endings. The values are those of the pair with the highest work of separation less the cost of its two cuts, which is the potential's less what the bare slabs gain in DFT. Band edges are those of the unstrained bulk crystals in HSE06, plus any spin–orbit shift from r²SCAN in VASP, lined up by the atoms' potentials in each slab's middle, and followed to the interface along any field there.", "check_against_measurements": {"summary": "The barriers were compared with published measurements on 249 pairs, whatever face was measured and with a pair's two barriers related by its measured gap, and were 0.45 eV off for electrons and 0.53 for holes (root mean square), with the largest misses on wide gaps. Their differences between two substrates under one metal beat predicting none, though for electrons only narrowly without the gaps of over 5 eV, but those between two metals on one substrate didn't: they were 0.44 eV off against 0.38, though 70% of those measured at 0.2 eV or more had the right sign. The works were compared with those of 62 pairs, mostly from liquid drops on ceramics or glass and then raised by 28% (the median by which the solid metals' calculated surface energies exceed their liquids' measured surface tensions), and were 0.76 J/m² too high on average, most of all on nitrides, SiC and diamond, and their differences were worse than predicting none (1.04 against 0.54 J/m²). The dipole is unchecked. Where two metals' barriers were calculated to differ by 0.65 eV or more, the measured difference was typically a third of that, so a ranking of metals is the calculation's, and may not hold in real contacts. The 25 electron barriers that were calculated at 0.6 eV or less, with 1.5 eV or more for holes, were 0.5 eV too low on average. About a fifth of the library was added after this comparison: most of its magnets, ordered alloys and semimetals, every crystal of over 24 atoms, and those with Pr, Nd or a noble gas. Eleven electron barriers with those metals, seven of them Cr's, were then 0.77 eV off, or 0.43 without Cr on BN, which was 2.2 eV too low. Three more were stopped unfinished.", "properties": {"electron barrier": {"bar": "missed, with an error in a change of substrate of 0.63 eV, against a bar of 0.40 and 1.31 for predicting no change", "least_change_taken_as_resolved": "0.65 eV"}, "hole barrier": {"bar": "missed, with an error in a change of substrate of 0.80 eV, against a bar of 0.40 and 1.71 for predicting no change", "least_change_taken_as_resolved": "0.8 eV"}}, "failed": {"a barrier's change between two metals on one substrate": "an error of 0.44 eV, against a bar of 0.40 and 0.38 for predicting no change", "work of separation": "an error in a change of 1.04 J/m², against a bar of 0.45 and 0.54 for predicting no change"}}, "known_limit": "Against measurements of liquid metals on crystals with a gap, this method's works of separation did worse than predicting no change. They are those of ideal, clean faces, and can be many times the measured ones, above all on diamond, SiC and nitrides. Our DFT code often warns that a k-mesh, which is shifted off Γ, lacks the crystal's symmetry. For 107 bulk crystals with that warning, the HSE06 gaps were within 0.1 eV of VASP's. Its effect on the slabs is untested.", "warnings": ["Nothing tests how far the two crystals would react in time, or whether this interface could be grown. Other faces, endings or oxygen contents can give very different values."], "caution": "Some of these results are doubtful; see the notes after them.", "substrate": {"formula": "SiGe", "space_group": "F-43m", "lattice_lengths_A": [5.53, 5.53, 5.53], "face": "(110)", "cells_in_the_ending": 1, "outer_planes_before_relaxing": "SiGe, SiGe at 2.0 Å", "on_the_relaxed_bare_face": "each element's outermost atom lies at a depth of 0.0 Å for Ge and 0.8 Å for Si", "hse06_gap_eV": 1.01, "r2scan_rvv10_gap_without_spin_orbit_coupling_eV": 0.72, "spin_orbit_coupling_included": true, "bare_ionisation_energy_eV": 5.18, "bare_electron_affinity_eV": 4.17}, "film": {"formula": "Pt3Ge", "space_group": "I4/mcm", "lattice_lengths_A": [5.519, 5.519, 7.98], "face": "(112)", "cells_in_the_ending": 1, "outer_planes_before_relaxing": "Ge, Pt at 0.3 Å, Pt₄ at 1.4 Å, Pt at 2.5 Å (the cut goes through a plane of Ge₂, and leaves it partly filled, with Ge)", "on_the_relaxed_bare_face": "each element's outermost atom lies at a depth of 0.0 Å for Ge and 0.6 Å for Pt", "note": "The lattice lengths are the unstrained crystal's, and the bare levels the strained film's.", "bare_work_function_eV": 5.17}, "fit": "1 cell of Pt₃Ge(112) on 2 of SiGe(110), with [11-1] along [001], in 43.3 Å² and 92 atoms; the film is strained by +0.2% and −0.9% in the plane and +1.2% along its normal", "values": {"electron_barrier_eV": 0.65, "hole_barrier_eV": 0.36, "work_of_separation_J_per_m2": 3.14, "shortest_distance_across_A": 2.29, "interface_dipole_eV": 0.35}, "standard_errors": {}, "definitions": {"electron_barrier_eV": "The substrate's conduction edge less the Fermi level.", "hole_barrier_eV": "The Fermi level less the substrate's valence edge.", "work_of_separation_J_per_m2": "The energy to part the interface into two relaxed slabs, with the film still strained.", "shortest_distance_across_A": "The shortest distance between an atom of the substrate and one of the film.", "interface_dipole_eV": "How far joining raises the film's levels against the substrate's, from where a common vacuum level puts them."}, "search": ["the learned potential PET-MAD, with D3's dispersion, relaxed 48 placings of 3 pairs of endings, and has a work of separation of 3.20 J/m² for this one", "SiGe ends, before relaxing and in one cell of its face, in SiGe, SiGe at 2.0 Å", "Pt₃Ge ends, before relaxing and in one cell of its face, in Ge, Pt at 0.3 Å, Pt₄ at 1.4 Å, Pt at 2.5 Å (the cut goes through a plane of Ge₂, and leaves it partly filled, with Ge)", "the far face of SiGe, away from the interface, is capped with hydrogen, which the count of atoms includes"], "other_endings": ["in the same DFT with Pt₃Ge ending in Pt₂, Pt at 1.1 Å, Ge₂ at 1.4 Å, Pt at 1.7 Å (the cut goes through a plane of Pt₄, and leaves it partly filled, with Pt₂), which ranks 0.27 J/m² behind: electron barrier 0.85 eV, hole barrier 0.16 eV, dipole +0.03 eV and work of separation 2.91 J/m², with a bare work function of 5.04 eV for Pt₃Ge and Pt–Si nearest across (its joined cell's furthest atom, of Pt, moved 1.39 Å; less sure, for charge in r²SCAN's own bands, states deep in a bare slab's gap, a rearranged joined cell, the start of a reaction or of mixing and a slab that may have changed form)", "in the same DFT with Pt₃Ge ending in Ge₂, Pt at 0.3 Å, Pt₄ at 1.4 Å, Pt at 2.5 Å, which ranks 1.02 J/m² behind: electron barrier 0.78 eV, hole barrier 0.23 eV, dipole +0.02 eV and work of separation 2.26 J/m², with a bare work function of 4.97 eV for Pt₃Ge and Ge–Ge nearest across (its joined cell's furthest atom, of Ge, moved 0.82 Å; less sure, for states deep in a bare slab's gap)"], "bonding": "shortest distance across 2.29 Å (Pt–Si, the film's atom first); contacts within 1.17 times their covalent radii and 0.7 Å of both atoms' shortest: Pt–Si 16.2 per nm² at 2.29–2.64 Å, Ge–Ge 2.3 per nm² at 2.47 Å, Pt–Ge 11.6 per nm² at 2.47–2.56 Å", "structure": {"cell_A": [[0.0, 5.53, 0.0], [-7.821, 0.0, 0.0], [0.0, 0.0, 51.2]], "symbols": "Ge Si Ge Si Ge Si Ge Si Ge Si Ge Si Ge Si Ge Si Ge Si Ge Si Ge Si Ge Si H H Ge Si Ge Si Ge Si Ge Si Ge Si Ge Si Ge Si Ge Si Ge Si Ge Si Ge Si Ge Si H H Ge Pt Pt Pt Pt Pt Pt Ge Ge Pt Pt Pt Pt Pt Pt Ge Ge Pt Pt Pt Pt Pt Pt Ge Ge Pt Pt Pt Pt Pt Pt Ge Ge Pt Pt Pt Pt Pt Pt Ge", "substrate_atoms": 52, "positions_from_the_learned_potential_A": [[-1.95, 2.75, 8.02], [-7.81, 1.4, 8.0], [-3.9, 0.0, 9.94], [-1.95, 4.15, 9.94], [-1.95, 2.77, 11.89], [-3.91, 1.38, 11.89], [-3.91, 0.0, 13.85], [-1.96, 4.15, 13.85], [-1.96, 2.77, 15.8], [-3.91, 1.38, 15.8], [-3.91, 5.53, 17.76], [-1.96, 4.15, 17.76], [-1.96, 2.77, 19.71], [-3.91, 1.38, 19.71], [-3.91, 0.0, 21.67], [-1.96, 4.15, 21.67], [-1.96, 2.77, 23.62], [-3.91, 1.38, 23.62], [-3.91, 0.01, 25.56], [-1.96, 4.14, 25.59], [-1.96, 2.75, 27.52], [-3.91, 1.4, 27.52], [-3.92, 5.39, 29.28], [-2.0, 4.2, 30.0], [-1.95, 3.64, 6.77], [-7.81, 0.52, 6.8], [-5.86, 2.75, 8.02], [-3.9, 1.4, 8.0], [-7.81, 0.0, 9.94], [-5.86, 4.15, 9.94], [-5.86, 2.77, 11.89], [-7.82, 1.38, 11.89], [0.0, 0.0, 13.85], [-5.87, 4.15, 13.85], [-5.87, 2.77, 15.8], [0.0, 1.38, 15.8], [0.0, 5.53, 17.76], [-5.87, 4.15, 17.76], [-5.87, 2.77, 19.71], [0.0, 1.38, 19.71], [0.0, 0.0, 21.67], [-5.87, 4.15, 21.67], [-5.87, 2.77, 23.62], [0.0, 1.38, 23.62], [-0.0, 5.51, 25.61], [-5.87, 4.14, 25.59], [-5.87, 2.75, 27.52], [-0.0, 1.32, 27.68], [-0.0, 0.44, 29.97], [-5.83, 4.19, 29.99], [-5.86, 3.64, 6.77], [-3.9, 0.52, 6.8], [-3.91, 4.58, 44.43], [-0.0, 1.7, 43.81], [-2.1, 0.23, 43.26], [-5.72, 0.23, 43.26], [-2.39, 2.99, 43.29], [-5.44, 2.98, 43.29], [-0.0, 4.1, 42.41], [-0.0, 1.8, 41.47], [-3.91, 1.54, 41.95], [-3.91, 4.6, 41.54], [-5.74, 2.78, 40.45], [-2.1, 2.77, 40.46], [-6.37, 5.52, 40.49], [-1.46, 5.52, 40.49], [-3.92, 0.97, 39.29], [-3.92, 4.09, 39.14], [-7.82, 4.34, 38.89], [-0.01, 1.9, 38.8], [-1.84, 0.04, 37.6], [-5.99, 0.03, 37.61], [-2.42, 2.81, 37.6], [-5.4, 2.79, 37.6], [-0.0, 3.7, 36.41], [-0.0, 1.24, 36.29], [-3.91, 1.5, 36.11], [-3.92, 4.64, 35.99], [-5.63, 2.77, 34.81], [-2.19, 2.77, 34.81], [-6.34, 5.49, 34.76], [-1.49, 5.49, 34.76], [-3.92, 0.72, 33.53], [-3.91, 3.87, 33.36], [-0.0, 4.31, 33.11], [-0.0, 1.93, 33.43], [-1.63, 0.24, 31.86], [-6.2, 0.24, 31.86], [-2.12, 2.93, 31.91], [-5.71, 2.93, 31.9], [-0.01, 3.63, 28.91], [-3.91, 1.44, 31.15]], "relaxed_positions_A": [[-1.95, 2.75, 8.02], [-7.81, 1.4, 8.0], [-3.9, 0.0, 9.94], [-1.95, 4.15, 9.94], [-1.95, 2.77, 11.89], [-3.91, 1.38, 11.89], [-3.91, 0.0, 13.85], [-1.96, 4.15, 13.85], [-1.96, 2.77, 15.8], [-3.91, 1.38, 15.8], [-3.91, 5.53, 17.76], [-1.96, 4.15, 17.76], [-1.96, 2.77, 19.71], [-3.91, 1.38, 19.71], [-3.91, 0.0, 21.67], [-1.96, 4.15, 21.67], [-1.96, 2.77, 23.62], [-3.91, 1.38, 23.62], [-3.91, -0.01, 25.55], [-1.95, 4.14, 25.59], [-1.99, 2.76, 27.55], [-3.91, 1.36, 27.51], [-3.92, 5.36, 29.27], [-2.01, 4.15, 29.96], [-1.95, 3.64, 6.77], [-7.81, 0.52, 6.8], [-5.86, 2.75, 8.02], [-3.9, 1.4, 8.0], [-7.81, 0.0, 9.94], [-5.86, 4.15, 9.94], [-5.86, 2.77, 11.89], [-7.82, 1.38, 11.89], [0.0, 0.0, 13.85], [-5.87, 4.15, 13.85], [-5.87, 2.77, 15.8], [0.0, 1.38, 15.8], [0.0, 5.53, 17.76], [-5.87, 4.15, 17.76], [-5.87, 2.77, 19.71], [0.0, 1.38, 19.71], [0.0, 0.0, 21.67], [-5.87, 4.15, 21.67], [-5.87, 2.77, 23.62], [0.0, 1.38, 23.62], [-0.0, 5.53, 25.64], [-5.87, 4.14, 25.59], [-5.84, 2.77, 27.55], [-0.0, 1.35, 27.7], [-0.0, 0.44, 30.0], [-5.83, 4.15, 29.96], [-5.86, 3.64, 6.77], [-3.9, 0.52, 6.8], [-3.91, 4.6, 44.39], [-0.0, 1.72, 43.77], [-2.1, 0.25, 43.22], [-5.72, 0.25, 43.23], [-2.39, 3.01, 43.25], [-5.44, 3.0, 43.25], [-0.0, 4.12, 42.37], [-0.01, 1.82, 41.43], [-3.91, 1.56, 41.91], [-3.92, 4.62, 41.5], [-5.74, 2.8, 40.42], [-2.1, 2.79, 40.42], [-6.37, 5.54, 40.46], [-1.46, 5.54, 40.45], [-3.92, 0.99, 39.25], [-3.92, 4.11, 39.1], [-7.82, 4.36, 38.85], [-0.01, 1.92, 38.76], [-1.84, 0.06, 37.56], [-5.99, 0.05, 37.57], [-2.43, 2.83, 37.57], [-5.4, 2.81, 37.56], [-0.0, 3.72, 36.37], [-0.0, 1.27, 36.22], [-3.91, 1.49, 36.1], [-3.92, 4.62, 35.96], [-5.64, 2.76, 34.77], [-2.18, 2.76, 34.77], [-6.31, 5.49, 34.72], [-1.52, 5.49, 34.72], [-3.91, 0.75, 33.5], [-3.91, 3.88, 33.32], [-0.0, 4.3, 33.11], [-0.0, 1.89, 33.37], [-1.64, 0.22, 31.84], [-6.19, 0.21, 31.84], [-2.1, 2.92, 31.89], [-5.73, 2.92, 31.89], [-0.01, 3.73, 28.83], [-3.91, 1.49, 31.1]], "largest_force_eV_per_A": 0.028}, "notes_on_the_results": {"warnings": ["Alone, the slab of SiGe has states deep in its gap, as a face that isn't fully reconstructed does. Its bare levels, the dipole and the work may therefore be far from a real surface's, and so may the line-up where the crystals hardly bond.", "The joined cell has rearranged, moving an atom of Pt in Pt₃Ge by 1.9 Å, and another search could end elsewhere.", "The crystals have begun to react or mix, and the values include that. These atoms have lost at least half of their shortest bonds to their own crystal, and are bonded to the other: 1 Pt of Pt₃Ge (from Pt to Si).", "In the joined cell, through much of the slab of Pt₃Ge, some distances between neighbours have changed by about 0.4 Å beyond any strain, so it may no longer have the structure that is named."]}, "run_times": ["structure search with the learned potential PET-MAD and D3 (92 atoms): 253 s on 16 vCPUs (AMD EPYC).", "r²SCAN+rVV10 potentials and edges of a bulk crystal in our DFT code (2 atoms): 3 s on 16 vCPUs (AMD EPYC).", "HSE06 band edges of a bulk crystal in our DFT code (2 atoms): 4 s on 16 vCPUs (AMD EPYC).", "r²SCAN+rVV10 relaxation of a slab in our DFT code, 7 runs (40 to 92 atoms): 77 to 620 s each on 16 vCPUs (Intel Xeon).", "r²SCAN+rVV10 single point of a slab in our DFT code, 7 runs (40 to 92 atoms): 52 to 321 s each on 16 vCPUs (Intel Xeon)."]}